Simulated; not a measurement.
{"material": "Pa-3 MgTe₂(100) on P4₂/nmc ZrO₂(001)", "family": "junctions of semiconductors and insulators", "design": {"substrate": "ZrO2 P4_2/nmc", "film": "MgTe2", "fit": 1}, "method": "One abrupt interface between two stoichiometric slabs in vacuum, at 0 K, with the film strained to the substrate. Indices are on the axes of each space group's standard setting. Each crystal was relaxed beforehand in r²SCAN+rVV10 in VASP. The learned potential PET-MAD ranked its faces and endings, and with D3 chose the arrangement, and but for magnetic metals and some other magnets set the film's thinning and inner displacements and each slab's far face, which DFT holds as they are. r²SCAN+rVV10 in our DFT code (PAW, 480 eV, dipole correction) relaxed up to 6 Å on each side of the interface, and the same atoms of each slab alone, for up to three pairs of endings. The values are those of the pair with the highest work of separation less the cost of its two cuts, which is the potential's less what the bare slabs gain in DFT. Band edges are those of the unstrained bulk crystals in HSE06, plus any spin–orbit shift from r²SCAN in VASP, lined up by the atoms' potentials in each slab's middle, and followed to the interface along any field there.", "check_against_measurements": {"summary": "The valence offsets were compared with published measurements on 103 pairs, whatever face was measured, and the conduction offsets on 40, many of them derived from measured gaps. They were 0.91 and 0.93 eV off (root mean square). Half of the valence offsets were within 0.38 eV, but 19 missed by over 1 eV, and the worst by 3.9 eV. Sorted afterwards, those with a face that is said to be made neutral by a partly filled plane, or with a warning of a field, did no better than predicting no change, and those with a gap of over 6 eV were about 1.2 eV off. The work and the dipole are unchecked. About a fifth of the library was added after this comparison: most of its magnets, ordered alloys and semimetals, every crystal of over 24 atoms, and those with Pr, Nd or a noble gas.", "properties": {"valence offset": {"bar": "missed, with a mean error in a change of 0.92 eV, against a bar of 0.35 and 1.76 for predicting no change", "least_change_taken_as_resolved": "0.95 eV"}, "conduction offset": {"bar": "missed, with a mean error in a change of 0.70 eV, against a bar of 0.35 and 1.42 for predicting no change", "least_change_taken_as_resolved": "0.95 eV"}}}, "warnings": ["Nothing tests how far the two crystals would react in time, or whether this interface could be grown. Other faces, endings or oxygen contents can give very different values."], "substrate": {"formula": "ZrO2", "space_group": "P4_2/nmc", "lattice_lengths_A": [3.596, 3.596, 5.201], "face": "(001)", "cells_in_the_ending": 1, "outer_planes_before_relaxing": "O, Zr at 1.0 Å, O at 2.1 Å, O at 2.6 Å", "on_the_relaxed_bare_face": "each element's outermost atom lies at a depth of 0.0 Å for O and 0.9 Å for Zr", "hse06_gap_eV": 5.69, "r2scan_rvv10_gap_without_spin_orbit_coupling_eV": 4.58, "spin_orbit_coupling_included": true, "bare_ionisation_energy_eV": 8.89, "bare_electron_affinity_eV": 3.19}, "film": {"formula": "MgTe2", "space_group": "Pa-3", "lattice_lengths_A": [7.043, 7.043, 7.043], "face": "(100)", "cells_in_the_ending": 1, "outer_planes_before_relaxing": "Te₂, Mg₂ at 0.8 Å, Te₂ at 1.6 Å", "on_the_relaxed_bare_face": "each element's outermost atom lies at a depth of 0.0 Å for Te and 1.0 Å for Mg", "note": "The lattice lengths are the unstrained crystal's, and the bare levels the strained film's.", "hse06_gap_eV": 1.74, "r2scan_rvv10_gap_without_spin_orbit_coupling_eV": 1.33, "spin_orbit_coupling_included": true, "bare_ionisation_energy_eV": 5.54, "bare_electron_affinity_eV": 3.8}, "fit": "1 cell of MgTe₂(100) on 4 of ZrO₂(001), with [001] along [100], in 51.7 Å² and 126 atoms; the film is strained by +2.1% and +2.1% in the plane and −1.2% along its normal", "values": {"valence_offset_eV": 3.71, "conduction_offset_eV": -0.24, "work_of_separation_J_per_m2": 0.65, "shortest_distance_across_A": 2.05, "interface_dipole_eV": 0.36, "alignment": "straddling (type I), with the lower conduction edge in MgTe₂ and the higher valence edge in MgTe₂"}, "standard_errors": {}, "definitions": {"valence_offset_eV": "The film's valence edge less the substrate's.", "conduction_offset_eV": "The film's conduction edge less the substrate's.", "work_of_separation_J_per_m2": "The energy to part the interface into two relaxed slabs, with the film still strained.", "shortest_distance_across_A": "The shortest distance between an atom of the substrate and one of the film.", "interface_dipole_eV": "How far joining raises the film's levels against the substrate's, from where a common vacuum level puts them."}, "search": ["the learned potential PET-MAD, with D3's dispersion, relaxed 32 placings, and has a work of separation of 0.77 J/m² for this one", "ZrO₂ ends, before relaxing and in one cell of its face, in O, Zr at 1.0 Å, O at 2.1 Å, O at 2.6 Å", "MgTe₂ ends, before relaxing and in one cell of its face, in Te₂, Mg₂ at 0.8 Å, Te₂ at 1.6 Å"], "other_endings": [], "bonding": "shortest distance across 2.05 Å (Mg–O, the film's atom first); contacts within 1.17 times their covalent radii and 0.7 Å of both atoms' shortest: Mg–O 3.9 per nm² at 2.05 Å, Te–Zr 3.9 per nm² at 3.06 Å", "structure": {"cell_A": [[7.192, 0.0, 0.0], [0.0, 7.192, 0.0], [0.0, 0.0, 56.0]], "symbols": "O Zr O O Zr O O Zr O O Zr O O Zr O O Zr O O Zr O O Zr O O Zr O O Zr O O Zr O O Zr O O Zr O O Zr O O Zr O O Zr O O Zr O O Zr O O Zr O O Zr O O Zr O O Zr O O Zr O O Zr O O Zr O O Zr O O Zr O O Zr O Te Te Mg Mg Te Te Te Te Mg Mg Te Te Te Te Mg Mg Te Te Te Te Mg Mg Te Te Te Te Mg Mg Te Te Te Te Mg Mg Te Te Te Te Mg Mg Te Te", "substrate_atoms": 84, "positions_from_the_learned_potential_A": [[1.78, 0.01, 7.1], [1.78, 1.8, 8.05], [7.18, 1.81, 8.99], [1.78, 0.01, 9.72], [7.17, 0.0, 10.69], [7.19, 1.8, 11.7], [1.8, 0.0, 12.3], [1.8, 1.8, 13.31], [0.0, 1.8, 14.35], [1.8, 0.0, 14.87], [0.0, 0.0, 15.91], [0.0, 1.8, 16.95], [1.8, 0.0, 17.47], [1.8, 1.8, 18.51], [0.01, 1.84, 19.59], [1.8, 0.03, 20.12], [7.18, 0.01, 21.1], [0.02, 1.79, 22.21], [1.73, 7.05, 22.81], [1.83, 1.75, 23.62], [0.21, 1.57, 24.9], [1.78, 3.6, 7.1], [1.78, 5.4, 8.05], [7.18, 5.4, 8.99], [1.78, 3.6, 9.72], [7.17, 3.6, 10.69], [7.19, 5.4, 11.7], [1.8, 3.6, 12.3], [1.8, 5.39, 13.31], [0.0, 5.39, 14.35], [1.8, 3.6, 14.87], [0.0, 3.6, 15.91], [0.0, 5.39, 16.95], [1.8, 3.6, 17.47], [1.8, 5.39, 18.51], [7.19, 5.49, 19.5], [1.77, 3.69, 20.16], [0.0, 3.56, 21.15], [6.86, 5.39, 21.98], [1.66, 3.7, 22.94], [1.91, 5.39, 23.95], [7.15, 5.61, 24.57], [5.38, 0.01, 7.1], [5.38, 1.8, 8.05], [3.58, 1.81, 8.99], [5.38, 0.01, 9.72], [3.58, 0.0, 10.69], [3.59, 1.8, 11.7], [5.39, 0.0, 12.3], [5.39, 1.8, 13.31], [3.6, 1.8, 14.35], [5.39, 0.0, 14.87], [3.6, 0.0, 15.91], [3.6, 1.8, 16.95], [5.39, 0.0, 17.47], [5.39, 1.8, 18.51], [3.59, 1.91, 19.5], [5.36, 0.08, 20.14], [3.58, 7.16, 21.15], [3.27, 1.82, 21.98], [5.28, 0.12, 22.83], [5.49, 1.78, 23.96], [3.54, 1.62, 24.58], [5.38, 3.6, 7.1], [5.38, 5.4, 8.05], [3.58, 5.4, 8.99], [5.38, 3.6, 9.72], [3.58, 3.6, 10.69], [3.59, 5.4, 11.7], [5.39, 3.6, 12.3], [5.39, 5.39, 13.31], [3.6, 5.39, 14.35], [5.39, 3.6, 14.87], [3.6, 3.6, 15.91], [3.6, 5.39, 16.95], [5.39, 3.6, 17.47], [5.39, 5.39, 18.51], [3.6, 5.42, 19.59], [5.41, 3.62, 20.15], [3.6, 3.6, 21.1], [3.61, 5.36, 22.22], [5.31, 3.48, 22.94], [5.45, 5.43, 23.63], [3.81, 5.61, 24.9], [3.17, 0.93, 48.89], [6.76, 6.26, 48.9], [4.09, 5.54, 47.86], [0.49, 1.66, 47.86], [4.86, 2.61, 47.43], [1.26, 4.59, 47.44], [1.4, 0.96, 45.29], [4.99, 6.23, 45.29], [0.57, 5.35, 44.62], [4.17, 1.84, 44.62], [6.92, 2.61, 43.81], [3.33, 4.58, 43.81], [3.33, 0.99, 41.89], [6.92, 6.2, 41.9], [4.14, 5.4, 41.12], [0.54, 1.8, 41.11], [4.95, 2.61, 40.33], [1.35, 4.58, 40.33], [1.35, 0.99, 38.41], [4.95, 6.2, 38.41], [0.54, 5.39, 37.63], [4.14, 1.79, 37.63], [6.92, 2.61, 36.85], [3.33, 4.58, 36.86], [3.33, 0.99, 34.93], [6.92, 6.2, 34.94], [4.14, 5.4, 34.16], [0.54, 1.8, 34.15], [4.95, 2.61, 33.37], [1.35, 4.58, 33.37], [1.35, 0.99, 31.45], [4.95, 6.2, 31.45], [0.5, 5.36, 30.65], [4.1, 1.83, 30.65], [6.89, 2.49, 29.82], [3.3, 4.69, 29.83], [3.29, 1.02, 27.89], [6.88, 6.16, 27.89], [4.05, 5.6, 26.9], [0.47, 1.57, 26.9], [5.11, 2.88, 26.85], [1.51, 4.29, 26.84]], "relaxed_positions_A": [[1.78, 0.01, 7.1], [1.78, 1.8, 8.05], [7.18, 1.81, 8.99], [1.78, 0.01, 9.72], [7.17, 0.0, 10.69], [7.19, 1.8, 11.7], [1.8, 0.0, 12.3], [1.8, 1.8, 13.31], [0.0, 1.8, 14.35], [1.8, 0.0, 14.87], [0.0, 0.0, 15.91], [0.0, 1.8, 16.95], [1.8, 0.0, 17.47], [1.8, 1.8, 18.51], [0.01, 1.81, 19.56], [1.78, -0.02, 20.11], [7.18, 0.02, 21.13], [0.05, 1.82, 22.18], [1.72, 7.07, 22.79], [1.83, 1.77, 23.63], [0.2, 1.56, 24.89], [1.78, 3.6, 7.1], [1.78, 5.4, 8.05], [7.18, 5.4, 8.99], [1.78, 3.6, 9.72], [7.17, 3.6, 10.69], [7.19, 5.4, 11.7], [1.8, 3.6, 12.3], [1.8, 5.39, 13.31], [0.0, 5.39, 14.35], [1.8, 3.6, 14.87], [0.0, 3.6, 15.91], [0.0, 5.39, 16.95], [1.8, 3.6, 17.47], [1.8, 5.39, 18.51], [7.19, 5.39, 19.49], [1.79, 3.64, 20.14], [-0.0, 3.58, 21.12], [6.87, 5.38, 21.97], [1.71, 3.73, 22.93], [1.9, 5.42, 23.97], [7.14, 5.66, 24.54], [5.38, 0.01, 7.1], [5.38, 1.8, 8.05], [3.58, 1.81, 8.99], [5.38, 0.01, 9.72], [3.58, 0.0, 10.69], [3.59, 1.8, 11.7], [5.39, 0.0, 12.3], [5.39, 1.8, 13.31], [3.6, 1.8, 14.35], [5.39, 0.0, 14.87], [3.6, 0.0, 15.91], [3.6, 1.8, 16.95], [5.39, 0.0, 17.47], [5.39, 1.8, 18.51], [3.59, 1.81, 19.49], [5.38, 0.03, 20.11], [3.58, 7.19, 21.13], [3.28, 1.82, 21.97], [5.32, 0.13, 22.8], [5.49, 1.79, 23.97], [3.54, 1.54, 24.54], [5.38, 3.6, 7.1], [5.38, 5.4, 8.05], [3.58, 5.4, 8.99], [5.38, 3.6, 9.72], [3.58, 3.6, 10.69], [3.59, 5.4, 11.7], [5.39, 3.6, 12.3], [5.39, 5.39, 13.31], [3.6, 5.39, 14.35], [5.39, 3.6, 14.87], [3.6, 3.6, 15.91], [3.6, 5.39, 16.95], [5.39, 3.6, 17.47], [5.39, 5.39, 18.51], [3.6, 5.39, 19.56], [5.38, 3.56, 20.14], [3.59, 3.62, 21.12], [3.65, 5.39, 22.18], [5.31, 3.48, 22.93], [5.43, 5.43, 23.63], [3.8, 5.64, 24.89], [3.19, 0.94, 48.9], [6.79, 6.26, 48.9], [4.12, 5.54, 47.86], [0.52, 1.66, 47.86], [4.88, 2.62, 47.44], [1.29, 4.59, 47.45], [1.42, 0.97, 45.3], [5.01, 6.23, 45.3], [0.6, 5.35, 44.63], [4.2, 1.85, 44.63], [6.95, 2.61, 43.82], [3.35, 4.59, 43.82], [3.35, 0.99, 41.9], [6.95, 6.21, 41.9], [4.16, 5.4, 41.12], [0.56, 1.8, 41.12], [4.98, 2.61, 40.34], [1.38, 4.59, 40.34], [1.38, 0.99, 38.42], [4.98, 6.2, 38.42], [0.57, 5.39, 37.64], [4.17, 1.8, 37.64], [6.95, 2.61, 36.86], [3.35, 4.59, 36.86], [3.35, 0.99, 34.94], [6.95, 6.21, 34.94], [4.16, 5.4, 34.17], [0.56, 1.8, 34.16], [4.98, 2.61, 33.38], [1.38, 4.59, 33.38], [1.38, 0.99, 31.46], [4.98, 6.2, 31.46], [0.54, 5.37, 30.68], [4.14, 1.82, 30.68], [6.94, 2.5, 29.81], [3.34, 4.7, 29.82], [3.28, 1.04, 27.86], [6.88, 6.16, 27.86], [4.05, 5.61, 26.93], [0.45, 1.59, 26.93], [5.09, 2.88, 26.8], [1.49, 4.32, 26.8]], "largest_force_eV_per_A": 0.008}, "run_times": ["structure search with the learned potential PET-MAD and D3 (126 atoms): 315 s on 16 vCPUs (AMD EPYC).", "r²SCAN+rVV10 potentials and edges of a bulk crystal in our DFT code, 2 runs (6 to 12 atoms): 4 to 6 s each on 16 vCPUs (AMD EPYC).", "HSE06 band edges of a bulk crystal in our DFT code, 2 runs (6 to 12 atoms): 6 to 18 s each on 16 vCPUs (AMD EPYC).", "r²SCAN+rVV10 relaxation of a slab in our DFT code, 3 runs (42 to 126 atoms): 33 to 545 s each on 16 vCPUs (Intel Xeon).", "r²SCAN+rVV10 single point of a slab in our DFT code, 3 runs (42 to 126 atoms): 82 to 175 s each on 16 vCPUs (AMD EPYC, Intel Xeon)."]}